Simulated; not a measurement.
{"material": "P2₁/c Pt₅Se₄(001) on C2/m Y₂Si₂O₇(010)", "family": "metals on semiconductors and insulators", "design": {"substrate": "Y2Si2O7", "film": "Pt5Se4", "fit": 1}, "method": "One abrupt interface between two stoichiometric slabs in vacuum, at 0 K, with the film strained to the substrate. Indices are on the axes of each space group's standard setting. Each crystal was relaxed beforehand in r²SCAN+rVV10 in VASP. The learned potential PET-MAD ranked its faces and endings, and with D3 chose the arrangement, and but for magnetic metals and some other magnets set the film's thinning and inner displacements and each slab's far face, which DFT holds as they are. r²SCAN+rVV10 in our DFT code (PAW, 480 eV, dipole correction) relaxed up to 6 Å on each side of the interface, and the same atoms of each slab alone, for up to three pairs of endings. The values are those of the pair with the highest work of separation less the cost of its two cuts, which is the potential's less what the bare slabs gain in DFT. Band edges are those of the unstrained bulk crystals in HSE06, plus any spin–orbit shift from r²SCAN in VASP, lined up by the atoms' potentials in each slab's middle, and followed to the interface along any field there.", "check_against_measurements": {"summary": "The barriers were compared with published measurements on 249 pairs, whatever face was measured and with a pair's two barriers related by its measured gap, and were 0.45 eV off for electrons and 0.53 for holes (root mean square), with the largest misses on wide gaps. Their differences between two substrates under one metal beat predicting none, though for electrons only narrowly without the gaps of over 5 eV, but those between two metals on one substrate didn't: they were 0.44 eV off against 0.38, though 70% of those measured at 0.2 eV or more had the right sign. The works were compared with those of 62 pairs, mostly from liquid drops on ceramics or glass and then raised by 28% (the median by which the solid metals' calculated surface energies exceed their liquids' measured surface tensions), and were 0.76 J/m² too high on average, most of all on nitrides, SiC and diamond, and their differences were worse than predicting none (1.04 against 0.54 J/m²). The dipole is unchecked. Where two metals' barriers were calculated to differ by 0.65 eV or more, the measured difference was typically a third of that, so a ranking of metals is the calculation's, and may not hold in real contacts. The 25 electron barriers that were calculated at 0.6 eV or less, with 1.5 eV or more for holes, were 0.5 eV too low on average. About a fifth of the library was added after this comparison: most of its magnets, ordered alloys and semimetals, every crystal of over 24 atoms, and those with Pr, Nd or a noble gas. Eleven electron barriers with those metals, seven of them Cr's, were then 0.77 eV off, or 0.43 without Cr on BN, which was 2.2 eV too low. Three more were stopped unfinished.", "properties": {"electron barrier": {"bar": "missed, with an error in a change of substrate of 0.63 eV, against a bar of 0.40 and 1.31 for predicting no change", "least_change_taken_as_resolved": "0.65 eV"}, "hole barrier": {"bar": "missed, with an error in a change of substrate of 0.80 eV, against a bar of 0.40 and 1.71 for predicting no change", "least_change_taken_as_resolved": "0.8 eV"}}, "failed": {"a barrier's change between two metals on one substrate": "an error of 0.44 eV, against a bar of 0.40 and 0.38 for predicting no change", "work of separation": "an error in a change of 1.04 J/m², against a bar of 0.45 and 0.54 for predicting no change"}}, "known_limit": "Against measurements of liquid metals on crystals with a gap, this method's works of separation did worse than predicting no change. They are those of ideal, clean faces, and can be many times the measured ones, above all on diamond, SiC and nitrides.", "warnings": ["Nothing tests how far the two crystals would react in time, or whether this interface could be grown. Other faces, endings or oxygen contents can give very different values."], "substrate": {"formula": "Y2Si2O7", "space_group": "C2/m", "lattice_lengths_A": [6.876, 8.965, 4.718], "face": "(010)", "cells_in_the_ending": 1, "outer_planes_before_relaxing": "Y, O₂ at 0.4 Å, Si₂O₃ at 1.7 Å", "on_the_relaxed_bare_face": "each element's outermost atom lies at a depth of 0.0 Å for Y, 0.1 Å for O and 1.4 Å for Si", "hse06_gap_eV": 6.62, "r2scan_rvv10_gap_without_spin_orbit_coupling_eV": 5.37, "spin_orbit_coupling_included": true, "bare_ionisation_energy_eV": 6.27, "bare_electron_affinity_eV": -0.35}, "film": {"formula": "Pt5Se4", "space_group": "P2_1/c", "lattice_lengths_A": [6.603, 4.636, 11.174], "face": "(001)", "cells_in_the_ending": 1, "outer_planes_before_relaxing": "Pt, Se₂ at 0.3 Å, Pt₃ at 1.9 Å", "on_the_relaxed_bare_face": "each element's outermost atom lies at a depth of 0.0 Å for Pt and 0.0 Å for Se", "note": "The lattice lengths are the unstrained crystal's, and the bare levels the strained film's.", "bare_work_function_eV": 5.39}, "fit": "3 cells of Pt₅Se₄(001) on 3 of Y₂Si₂O₇(010), with [010] along [001], in 95.3 Å² and 246 atoms; the film is strained by +3.2% and +0.5% in the plane and −1.9% along its normal", "values": {"electron_barrier_eV": 4.18, "hole_barrier_eV": 2.43, "work_of_separation_J_per_m2": 0.64, "shortest_distance_across_A": 2.26, "interface_dipole_eV": 1.55}, "standard_errors": {}, "definitions": {"electron_barrier_eV": "The substrate's conduction edge less the Fermi level.", "hole_barrier_eV": "The Fermi level less the substrate's valence edge.", "work_of_separation_J_per_m2": "The energy to part the interface into two relaxed slabs, with the film still strained.", "shortest_distance_across_A": "The shortest distance between an atom of the substrate and one of the film.", "interface_dipole_eV": "How far joining raises the film's levels against the substrate's, from where a common vacuum level puts them."}, "search": ["the learned potential PET-MAD, with D3's dispersion, relaxed 32 placings, and has a work of separation of 0.76 J/m² for this one", "Y₂Si₂O₇ ends, before relaxing and in one cell of its face, in Y, O₂ at 0.4 Å, Si₂O₃ at 1.7 Å", "Pt₅Se₄ ends, before relaxing and in one cell of its face, in Pt, Se₂ at 0.3 Å, Pt₃ at 1.9 Å"], "other_endings": [], "bonding": "shortest distance across 2.26 Å (Pt–O, the film's atom first); contacts within 1.17 times their covalent radii and 0.7 Å of both atoms' shortest: Pt–O 2.1 per nm² at 2.26–2.36 Å, Se–Y 6.3 per nm² at 2.77–3.58 Å, Pt–Y 1.0 per nm² at 3.21 Å", "structure": {"cell_A": [[4.718, 0.0, 0.0], [0.522, 20.198, 0.0], [0.0, 0.0, 50.4]], "symbols": "Y O O Si Si O O O O O Y Y O O Si Si O O O O O Y Y O O Si Si O O O O O Y Y O O Si Si O O O O O Y Y O O Si Si O O O O O Y Y O O Si Si O O O O O Y Y O O Si Si O O O O O Y Y O O Si Si O O O O O Y Y O O Si Si O O O O O Y Y O O Si Si O O O O O Y Y O O Si Si O O O O O Y Y O O Si Si O O O O O Y Y O O Si Si O O O O O Y Y O O Si Si O O O O O Y Y O O Si Si O O O O O Y Pt Se Se Pt Pt Pt Se Se Pt Pt Se Se Pt Pt Pt Se Se Pt Pt Se Se Pt Pt Pt Se Se Pt Pt Se Se Pt Pt Pt Se Se Pt Pt Se Se Pt Pt Pt Se Se Pt Pt Se Se Pt Pt Pt Se Se Pt Pt Se Se Pt Pt Pt Se Se Pt Pt Se Se Pt Pt Pt Se Se Pt Pt Se Se Pt Pt Pt Se Se Pt", "substrate_atoms": 165, "positions_from_the_learned_potential_A": [[4.02, 3.37, 6.58], [0.86, 1.82, 6.63], [2.45, 4.91, 6.63], [1.68, 5.27, 8.0], [1.64, 1.46, 8.0], [2.88, 20.2, 8.0], [0.42, 4.23, 8.16], [2.9, 2.5, 8.16], [2.61, 5.16, 9.35], [0.71, 1.57, 9.35], [4.02, 3.37, 9.88], [0.0, 0.0, 10.79], [4.74, 4.97, 11.24], [3.3, 1.76, 11.24], [2.37, 1.9, 12.57], [0.95, 4.84, 12.57], [1.66, 3.37, 12.57], [1.17, 0.81, 12.57], [2.14, 5.93, 12.57], [3.3, 1.78, 13.91], [4.74, 4.96, 13.91], [0.0, 0.0, 14.31], [4.02, 3.37, 15.31], [0.72, 1.59, 15.71], [2.6, 5.14, 15.71], [1.68, 5.26, 17.05], [1.64, 1.47, 17.05], [2.36, 0.0, 17.05], [0.48, 4.17, 17.05], [2.84, 2.56, 17.05], [2.6, 5.14, 18.39], [0.72, 1.59, 18.39], [4.02, 3.37, 18.79], [0.0, 0.0, 19.79], [4.74, 4.96, 20.19], [3.3, 1.78, 20.19], [2.37, 1.9, 21.53], [0.95, 4.84, 21.53], [1.66, 3.37, 21.53], [1.17, 0.81, 21.53], [2.14, 5.93, 21.53], [3.31, 1.78, 22.86], [4.75, 4.97, 22.86], [5.23, 20.17, 23.32], [4.08, 3.35, 24.25], [0.78, 1.58, 24.7], [2.69, 5.13, 24.78], [1.7, 5.3, 26.08], [1.72, 1.45, 26.05], [2.94, 20.18, 26.04], [0.47, 4.23, 25.98], [2.96, 2.52, 25.97], [2.45, 5.08, 27.52], [0.91, 1.79, 27.4], [4.12, 3.3, 27.6], [2.62, 10.1, 6.58], [4.18, 8.56, 6.63], [1.05, 11.65, 6.63], [5.0, 12.01, 8.0], [0.24, 8.19, 8.0], [0.96, 6.73, 8.0], [3.74, 10.96, 8.16], [1.5, 9.24, 8.16], [1.21, 11.9, 9.35], [4.03, 8.3, 9.35], [2.62, 10.1, 9.88], [3.32, 6.73, 10.79], [3.34, 11.7, 11.24], [1.9, 8.5, 11.24], [0.98, 8.63, 12.57], [4.26, 11.57, 12.57], [4.98, 10.1, 12.57], [4.49, 7.54, 12.57], [0.75, 12.66, 12.57], [1.9, 8.51, 13.91], [3.34, 11.69, 13.91], [3.32, 6.73, 14.31], [2.62, 10.1, 15.31], [4.04, 8.32, 15.71], [1.2, 11.88, 15.71], [4.99, 12.0, 17.05], [0.25, 8.2, 17.05], [0.96, 6.73, 17.05], [3.79, 10.91, 17.05], [1.45, 9.29, 17.05], [1.2, 11.88, 18.39], [4.04, 8.32, 18.39], [2.62, 10.1, 18.79], [3.32, 6.73, 19.79], [3.34, 11.69, 20.19], [1.9, 8.51, 20.19], [0.98, 8.63, 21.53], [4.26, 11.57, 21.53], [4.98, 10.1, 21.53], [4.49, 7.54, 21.53], [0.75, 12.66, 21.53], [1.91, 8.5, 22.85], [3.34, 11.72, 22.85], [3.31, 6.72, 23.3], [2.63, 10.11, 24.18], [4.05, 8.34, 24.6], [1.27, 11.91, 24.77], [5.01, 12.01, 26.09], [0.25, 8.19, 25.95], [0.99, 6.75, 25.89], [3.79, 10.94, 25.91], [1.47, 9.26, 25.86], [1.05, 11.65, 27.49], [4.1, 8.42, 27.27], [2.66, 10.03, 27.47], [1.22, 16.83, 6.58], [2.78, 15.29, 6.63], [4.37, 18.38, 6.63], [3.6, 18.74, 8.0], [3.56, 14.93, 8.0], [4.28, 13.46, 8.0], [2.34, 17.69, 8.16], [4.82, 15.97, 8.16], [4.53, 18.63, 9.35], [2.63, 15.04, 9.35], [1.22, 16.83, 9.88], [1.92, 13.47, 10.79], [1.94, 18.43, 11.24], [0.5, 15.23, 11.24], [4.3, 15.36, 12.57], [2.87, 18.3, 12.57], [3.58, 16.83, 12.57], [3.1, 14.27, 12.57], [4.07, 19.39, 12.57], [0.5, 15.24, 13.91], [1.94, 18.42, 13.91], [1.92, 13.46, 14.31], [1.22, 16.83, 15.31], [2.64, 15.05, 15.71], [4.52, 18.61, 15.71], [3.6, 18.73, 17.05], [3.57, 14.93, 17.05], [4.28, 13.46, 17.05], [2.4, 17.64, 17.05], [4.76, 16.02, 17.05], [4.52, 18.61, 18.39], [2.64, 15.05, 18.39], [1.22, 16.83, 18.79], [1.92, 13.46, 19.79], [1.94, 18.42, 20.19], [0.5, 15.24, 20.19], [4.3, 15.36, 21.53], [2.87, 18.3, 21.53], [3.58, 16.83, 21.53], [3.1, 14.27, 21.53], [4.07, 19.39, 21.53], [0.51, 15.25, 22.86], [1.94, 18.42, 22.86], [1.91, 13.49, 23.31], [1.24, 16.84, 24.31], [2.65, 15.04, 24.7], [4.52, 18.59, 24.73], [3.62, 18.7, 26.12], [3.54, 14.91, 26.08], [4.29, 13.46, 26.05], [2.36, 17.65, 26.06], [4.78, 15.97, 25.99], [4.5, 18.44, 27.45], [2.65, 15.13, 27.39], [1.18, 16.73, 27.69], [3.04, 5.59, 43.8], [4.39, 3.6, 43.82], [1.68, 7.61, 43.7], [1.38, 4.44, 42.18], [4.7, 6.73, 42.13], [3.15, 8.93, 42.21], [2.89, 5.77, 40.68], [4.91, 9.81, 40.67], [1.57, 7.82, 40.34], [3.84, 4.44, 38.69], [2.56, 9.18, 38.4], [0.55, 6.45, 38.33], [0.65, 3.31, 36.84], [2.26, 5.54, 36.82], [3.87, 7.76, 36.81], [3.97, 4.63, 35.32], [2.13, 8.63, 35.25], [0.68, 6.63, 34.96], [2.94, 3.27, 33.32], [4.45, 7.95, 32.96], [1.64, 5.31, 32.94], [1.51, 8.82, 31.51], [4.58, 4.38, 31.49], [3.13, 6.59, 31.4], [2.78, 3.4, 30.11], [4.89, 7.41, 29.82], [1.47, 5.38, 29.6], [3.38, 19.06, 43.8], [4.74, 17.06, 43.82], [1.5, 0.87, 43.7], [1.73, 17.9, 42.18], [5.05, 20.2, 42.13], [2.98, 2.2, 42.21], [3.23, 19.24, 40.68], [4.73, 3.08, 40.67], [1.4, 1.09, 40.34], [4.19, 17.91, 38.69], [2.39, 2.45, 38.4], [0.9, 19.91, 38.33], [1.0, 16.77, 36.84], [2.61, 19.0, 36.82], [3.69, 1.03, 36.81], [4.32, 18.09, 35.32], [1.96, 1.9, 35.25], [1.02, 20.1, 34.96], [3.3, 16.69, 33.3], [4.27, 1.24, 33.01], [1.96, 18.73, 33.0], [1.3, 2.09, 31.52], [4.89, 17.82, 31.53], [3.45, 20.07, 31.5], [3.2, 16.96, 29.98], [4.6, 0.74, 29.87], [1.78, 18.98, 29.82], [3.21, 12.33, 43.8], [4.57, 10.33, 43.82], [1.85, 14.34, 43.7], [1.55, 11.17, 42.18], [4.88, 13.46, 42.13], [3.33, 15.66, 42.21], [3.06, 12.5, 40.68], [5.08, 16.54, 40.67], [1.74, 14.55, 40.34], [4.01, 11.17, 38.69], [2.73, 15.91, 38.4], [0.73, 13.18, 38.33], [0.83, 10.04, 36.84], [2.44, 12.27, 36.82], [4.04, 14.49, 36.81], [4.14, 11.36, 35.32], [2.31, 15.36, 35.25], [0.85, 13.36, 34.96], [3.16, 9.99, 33.35], [4.67, 14.71, 32.94], [1.86, 12.07, 32.97], [1.71, 15.59, 31.42], [4.8, 11.14, 31.58], [3.29, 13.35, 31.39], [3.06, 10.2, 30.18], [5.04, 14.22, 29.76], [1.68, 12.22, 29.69]], "relaxed_positions_A": [[4.02, 3.37, 6.58], [0.86, 1.82, 6.63], [2.45, 4.91, 6.63], [1.68, 5.27, 8.0], [1.64, 1.46, 8.0], [2.88, 20.2, 8.0], [0.42, 4.23, 8.16], [2.9, 2.5, 8.16], [2.61, 5.16, 9.35], [0.71, 1.57, 9.35], [4.02, 3.37, 9.88], [0.0, 0.0, 10.79], [4.74, 4.97, 11.24], [3.3, 1.76, 11.24], [2.37, 1.9, 12.57], [0.95, 4.84, 12.57], [1.66, 3.37, 12.57], [1.17, 0.81, 12.57], [2.14, 5.93, 12.57], [3.3, 1.78, 13.91], [4.74, 4.96, 13.91], [0.0, 0.0, 14.31], [4.02, 3.37, 15.31], [0.72, 1.59, 15.71], [2.6, 5.14, 15.71], [1.68, 5.26, 17.05], [1.64, 1.47, 17.05], [2.36, 0.0, 17.05], [0.48, 4.17, 17.05], [2.84, 2.56, 17.05], [2.6, 5.14, 18.39], [0.72, 1.59, 18.39], [4.02, 3.37, 18.79], [0.0, 0.0, 19.79], [4.74, 4.96, 20.19], [3.3, 1.78, 20.19], [2.37, 1.9, 21.53], [0.95, 4.84, 21.53], [1.66, 3.37, 21.53], [1.17, 0.81, 21.53], [2.14, 5.93, 21.53], [3.31, 1.77, 22.86], [4.75, 4.97, 22.87], [5.23, 20.16, 23.3], [4.09, 3.34, 24.22], [0.77, 1.56, 24.7], [2.68, 5.12, 24.78], [1.69, 5.27, 26.07], [1.72, 1.42, 26.04], [2.95, 20.17, 26.04], [0.46, 4.21, 25.99], [2.97, 2.49, 25.94], [2.45, 5.03, 27.51], [0.95, 1.78, 27.4], [4.1, 3.24, 27.58], [2.62, 10.1, 6.58], [4.18, 8.56, 6.63], [1.05, 11.65, 6.63], [5.0, 12.01, 8.0], [0.24, 8.19, 8.0], [0.96, 6.73, 8.0], [3.74, 10.96, 8.16], [1.5, 9.24, 8.16], [1.21, 11.9, 9.35], [4.03, 8.3, 9.35], [2.62, 10.1, 9.88], [3.32, 6.73, 10.79], [3.34, 11.7, 11.24], [1.9, 8.5, 11.24], [0.98, 8.63, 12.57], [4.26, 11.57, 12.57], [4.98, 10.1, 12.57], [4.49, 7.54, 12.57], [0.75, 12.66, 12.57], [1.9, 8.51, 13.91], [3.34, 11.69, 13.91], [3.32, 6.73, 14.31], [2.62, 10.1, 15.31], [4.04, 8.32, 15.71], [1.2, 11.88, 15.71], [4.99, 12.0, 17.05], [0.25, 8.2, 17.05], [0.96, 6.73, 17.05], [3.79, 10.91, 17.05], [1.45, 9.29, 17.05], [1.2, 11.88, 18.39], [4.04, 8.32, 18.39], [2.62, 10.1, 18.79], [3.32, 6.73, 19.79], [3.34, 11.69, 20.19], [1.9, 8.51, 20.19], [0.98, 8.63, 21.53], [4.26, 11.57, 21.53], [4.98, 10.1, 21.53], [4.49, 7.54, 21.53], [0.75, 12.66, 21.53], [1.9, 8.49, 22.86], [3.35, 11.72, 22.86], [3.31, 6.71, 23.29], [2.63, 10.11, 24.17], [4.03, 8.32, 24.64], [1.27, 11.9, 24.78], [5.01, 12.0, 26.09], [0.25, 8.17, 25.97], [0.99, 6.73, 25.94], [3.79, 10.93, 25.92], [1.48, 9.24, 25.87], [1.06, 11.63, 27.5], [4.14, 8.42, 27.32], [2.66, 10.02, 27.47], [1.22, 16.83, 6.58], [2.78, 15.29, 6.63], [4.37, 18.38, 6.63], [3.6, 18.74, 8.0], [3.56, 14.93, 8.0], [4.28, 13.46, 8.0], [2.34, 17.69, 8.16], [4.82, 15.97, 8.16], [4.53, 18.63, 9.35], [2.63, 15.04, 9.35], [1.22, 16.83, 9.88], [1.92, 13.47, 10.79], [1.94, 18.43, 11.24], [0.5, 15.23, 11.24], [4.3, 15.36, 12.57], [2.87, 18.3, 12.57], [3.58, 16.83, 12.57], [3.1, 14.27, 12.57], [4.07, 19.39, 12.57], [0.5, 15.24, 13.91], [1.94, 18.42, 13.91], [1.92, 13.46, 14.31], [1.22, 16.83, 15.31], [2.64, 15.05, 15.71], [4.52, 18.61, 15.71], [3.6, 18.73, 17.05], [3.57, 14.93, 17.05], [4.28, 13.46, 17.05], [2.4, 17.64, 17.05], [4.76, 16.02, 17.05], [4.52, 18.61, 18.39], [2.64, 15.05, 18.39], [1.22, 16.83, 18.79], [1.92, 13.46, 19.79], [1.94, 18.42, 20.19], [0.5, 15.24, 20.19], [4.3, 15.36, 21.53], [2.87, 18.3, 21.53], [3.58, 16.83, 21.53], [3.1, 14.27, 21.53], [4.07, 19.39, 21.53], [0.51, 15.24, 22.87], [1.94, 18.42, 22.87], [1.91, 13.48, 23.29], [1.25, 16.82, 24.28], [2.65, 15.02, 24.7], [4.53, 18.57, 24.73], [3.64, 18.68, 26.11], [3.54, 14.9, 26.07], [4.29, 13.44, 26.08], [2.37, 17.64, 26.05], [4.79, 15.95, 25.98], [4.52, 18.43, 27.44], [2.67, 15.13, 27.4], [1.19, 16.72, 27.66], [3.04, 5.64, 43.81], [4.4, 3.64, 43.83], [1.69, 7.65, 43.7], [1.39, 4.48, 42.19], [4.71, 6.78, 42.14], [3.16, 8.97, 42.22], [2.89, 5.82, 40.69], [4.92, 9.85, 40.68], [1.58, 7.86, 40.35], [3.85, 4.49, 38.7], [2.57, 9.22, 38.41], [0.56, 6.49, 38.34], [0.66, 3.35, 36.85], [2.27, 5.58, 36.83], [3.88, 7.8, 36.82], [3.98, 4.67, 35.33], [2.14, 8.67, 35.26], [0.68, 6.68, 34.97], [2.95, 3.31, 33.32], [4.46, 8.0, 32.95], [1.63, 5.35, 32.95], [1.52, 8.91, 31.5], [4.58, 4.45, 31.5], [3.09, 6.65, 31.4], [2.8, 3.5, 30.13], [4.89, 7.42, 29.83], [1.52, 5.49, 29.51], [3.39, 19.1, 43.81], [4.75, 17.11, 43.83], [1.51, 0.92, 43.7], [1.74, 17.95, 42.19], [5.06, 20.24, 42.14], [2.99, 2.24, 42.22], [3.24, 19.28, 40.69], [4.74, 3.12, 40.68], [1.4, 1.13, 40.35], [4.2, 17.95, 38.7], [2.39, 2.49, 38.41], [0.91, 19.95, 38.34], [1.01, 16.82, 36.85], [2.62, 19.05, 36.83], [3.7, 1.07, 36.82], [4.32, 18.14, 35.33], [1.97, 1.94, 35.26], [1.03, 20.14, 34.97], [3.31, 16.74, 33.3], [4.28, 1.27, 32.99], [1.96, 18.77, 33.0], [1.31, 2.16, 31.51], [4.91, 17.9, 31.53], [3.42, 20.12, 31.5], [3.2, 17.06, 29.99], [4.56, 0.79, 29.86], [1.79, 19.06, 29.77], [3.22, 12.37, 43.81], [4.57, 10.37, 43.83], [1.86, 14.38, 43.7], [1.56, 11.22, 42.19], [4.89, 13.51, 42.14], [3.33, 15.71, 42.22], [3.07, 12.55, 40.69], [5.09, 16.58, 40.68], [1.75, 14.6, 40.35], [4.02, 11.22, 38.7], [2.74, 15.96, 38.41], [0.74, 13.22, 38.34], [0.83, 10.09, 36.85], [2.44, 12.31, 36.83], [4.05, 14.54, 36.82], [4.15, 11.4, 35.33], [2.32, 15.4, 35.26], [0.86, 13.41, 34.97], [3.15, 10.04, 33.35], [4.69, 14.77, 32.94], [1.86, 12.12, 32.99], [1.72, 15.67, 31.42], [4.81, 11.21, 31.59], [3.27, 13.4, 31.42], [3.08, 10.3, 30.19], [5.01, 14.27, 29.77], [1.69, 12.3, 29.67]], "largest_force_eV_per_A": 0.068}, "run_times": ["structure search with the learned potential PET-MAD and D3 (246 atoms): 359 s on 16 vCPUs (AMD EPYC).", "r²SCAN+rVV10 potentials and edges of a bulk crystal in our DFT code (11 atoms): 6 s on 16 vCPUs (AMD EPYC).", "HSE06 band edges of a bulk crystal in our DFT code (11 atoms): 8 s on 16 vCPUs (AMD EPYC).", "r²SCAN+rVV10 relaxation of a slab in our DFT code, 3 runs (81 to 246 atoms): 165 to 2,601 s each on 16 vCPUs (Intel Xeon).", "r²SCAN+rVV10 single point of a slab in our DFT code (246 atoms): 368 s on 60 vCPUs (Intel Xeon).", "r²SCAN+rVV10 single point of a slab in our DFT code, 2 runs (81 to 165 atoms): 354 to 355 s each on 16 vCPUs (Intel Xeon)."]}